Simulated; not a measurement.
{"reaction": "Ga(C2H5)3 + NH2 → Ga(CH3CH)(C2H5)2 + NH3", "what": "Abstraction in the gas: NH2 takes H from C.", "about": "One reaction of two uncharged molecules in the gas. The first is a precursor for atomic layer or chemical vapour deposition, a fragment of one or the product of its earlier exchanges, and the other a co-reactant, etchant, by-product or radical that it may meet. Such reactions run where doses overlap, and are only analogues of those on a surface. The reaction was listed by rule, so the same pair may react faster in another way, and its molecules may never have been made. Each is taken as a monomer, though some, such as BH3 and many of Al's, dimerise. Formulas show which atoms are joined, and no multiple bonds.", "method": {"program": "PySCF 2.15.1, in Gaussian basis sets with density fitting. Elements beyond Kr have scalar-relativistic core potentials, and lighter ones no relativity.", "search": "The learned potential OrbMol-v2 searched each molecule's shapes, conformers and spins. It sought the path from random guesses with the bonds half made, and by drawing the free molecules together, and followed each saddle down on both sides. Isomers of one complex are taken to interconvert freely.", "structures": "The lowest few forms of each molecule and the lowest path's saddles were relaxed in ωB97X-D3(BJ), in def2-TZVP with def2-SVP on C and H. So were that path's intermediates, and the reactants' complex and the deepest one where the potential binds them by over 34 kJ/mol, in one whole spin. That functional also gave the harmonic vibrations (by finite differences), the dipoles, the Mayer bond orders and the Hirshfeld charges, whose free atoms are spherical, spin-restricted Hartree–Fock ones.", "energies": "Single points on those structures in def2-TZVPD, with no counterpoise correction. ωB97M-V is the main method, and each molecule has the spin that is lowest in it. Open shells are unrestricted, and so is a singlet saddle, pair's complex or molecule with a partly filled d shell, where ωB97X-D3(BJ) finds that lower. Those states were tested for stability only in that functional, from which the others start. The d⁰ molecules of Cr, Ru and Os were tested too, unless a doubt says otherwise, but are taken as open shells only where all four functionals prefer that by 8 kJ/mol or more, since exact exchange favours it. Other singlet molecules are restricted and untested. r²SCAN has no exact exchange, and usually puts barriers too low. Spin–orbit coupling is left out, but for the levels of free O, OH and halogen atoms, which are from separate first-order PBE0 runs in our DFT code.", "thermal_terms": "Ideal gases at 1 bar, of rigid rotors with unscaled harmonic vibrations, each in one conformer. The entropy of modes under about 100 cm⁻¹ is damped by Grimme's formula. All the methods share these terms.", "rates": "Transition-state theory from the free reactants over each saddle, with Eckart's tunnelling. That is in series with their meeting, as hard spheres 5 Å across, and with the products' parting, by detailed balance with such a meeting (or for a single product, with its falling apart at kT/h). They're forward rates, in the limit of high pressure, with any complex in a steady state. An error of 10 kJ/mol changes one eightfold at 300 °C. The shared entropies' error can be tenfold too, and isn't in the spread."}, "known_errors": ["Against measurements on small molecules, ωB97M-V missed three of our five marks. Its reaction enthalpies are off by 7 kJ/mol on average (8%) in 27 cases with no transition metal, which passed, and by 20 (24%) in 14 with one, which missed. Its 16 rates of abstraction are off threefold on average, which passed. Its 12 other rates are off twentyfold, and their changes between like cases by 106%, which missed. The worst are its only two of transition metals: Ti(NMe2)4 with NH3 is ten million times too slow, for no known reason, and Fe(CO)4 with H2, which changes spin, 20,000 times too fast. Its 20 activation energies are off by 7 kJ/mol (42%), which missed. In that order CCSD(T), which lacks that Ti case, is off by 6%, 16%, elevenfold, eightfold and 21%. Four more cases have no calculated rate. Nearly all the rates are of silanes and germanes, and none is of Mo, W, Ru, Rh or Ir, nor of an exchange between centres, a silylation, an addition to an oxo or a transfer of O.", "In 47 random cases with a rate, most of them small, a separate search from other random starts gave one over ten times higher in 1 (2%), by 300,000 times, and over ten times lower in 2.", "DFT refines only the potential's lowest saddle for a stage, unless that fails. "], "molecules": {"Ga(C2H5)3": {"spin": "singlet", "reacting_bonds": ["C–H 1.11 Å, order 0.92"], "charges_e": ["Ga +0.50", "C -0.23"], "dipole_D": 0.0, "symmetry_number": 3}, "NH2": {"spin": "doublet", "dipole_D": 1.95, "symmetry_number": 2}, "Ga(CH3CH)(C2H5)2": {"spin": "doublet", "charges_e": ["Ga +0.46"], "dipole_D": 0.57, "symmetry_number": 1}, "NH3": {"spin": "singlet", "reacting_bonds": ["N–H 1.01 Å, order 1.00"], "charges_e": ["N -0.33"], "dipole_D": 1.7, "symmetry_number": 3}}, "reaction_enthalpy_at_298_K_kJ_mol": {"ωB97M-V": -56.0, "PW6B95-D3(BJ)": -57.5, "PBE0-D3(BJ)": -57.1, "r²SCAN-D4": -58.8, "range": "2.8 kJ/mol, 5% of their mean size", "signs": "agree"}, "of_which_zero_point_kJ_mol": 6.5, "reaction_entropy_at_298_K_J_mol_K": 8.5, "ωB97M-V_reaction_free_energy_at_1_bar_kJ_mol": {"100 °C": -59.3, "200 °C": -60.3, "300 °C": -61.2, "400 °C": -62.2}, "paths": [{"whole_spin": "doublet", "tries": 224, "path": "The lowest found. A lower one may exist.", "stages": [{"saddle_between": "the reactants' complex and the products' complex, by descents on the potential, whose saddle is like this one", "imaginary_mode_cm-1": "1646i", "enthalpy_over_the_free_reactants_at_298_K_kJ_mol": {"ωB97M-V": -13.7, "PW6B95-D3(BJ)": -18.3, "PBE0-D3(BJ)": -28.0, "r²SCAN-D4": -37.7, "range": "24.0 kJ/mol, 98% of their mean size", "signs": "agree"}, "of_which_zero_point_kJ_mol": 3.0, "entropy_at_298_K_J_mol_K": -151.6, "parting": ["C–H 1.37 Å, order 0.51"], "forming": ["N–H 1.38 Å, order 0.36"], "other_bonds_between_the_two": ["Ga–N 2.02 Å, order 0.68"], "charge_on_the_first_reactants_atoms_e": 0.1, "spin_on_them": 0.94, "structure_Å": "Ga 0.00 0.00 0.00; C 0.26 -1.72 0.93; H -0.73 -2.10 1.25; H 0.64 -2.46 0.20; C 1.21 -1.63 2.14; H 0.81 -0.95 2.91; H 1.36 -2.61 2.63; H 2.20 -1.26 1.85; C -1.25 0.43 -1.48; H -2.10 -0.27 -1.44; H -0.74 0.22 -2.43; C -1.76 1.88 -1.46; H -2.44 2.10 -2.30; H -0.93 2.60 -1.51; H -2.31 2.09 -0.53; C 1.98 0.78 -0.55; H 2.86 0.19 -0.22; H 1.27 1.40 0.45; C 2.20 1.49 -1.84; H 2.42 0.78 -2.66; H 1.33 2.10 -2.15; H 3.08 2.17 -1.79; N 0.18 1.56 1.27; H -0.40 2.38 1.14; H 0.31 1.40 2.26"}], "lowest_complexes_found": [{"what": "the products' complex", "enthalpy_over_the_free_reactants_at_298_K_kJ_mol": {"ωB97M-V": -117.3, "PW6B95-D3(BJ)": -113.5, "PBE0-D3(BJ)": -119.4, "r²SCAN-D4": -123.4, "range": "9.9 kJ/mol, 8% of their mean size", "signs": "agree"}, "entropy_at_298_K_J_mol_K": -115.6, "parting": ["C–H 3.24 Å, order 0.00"], "forming": ["N–H 1.01 Å, order 0.97"], "other_bonds_between_the_two": ["Ga–N 2.20 Å, order 0.36"], "charge_on_the_first_reactants_atoms_e": -0.11, "spin_on_them": 0.98}, {"what": "the reactants' complex", "enthalpy_over_the_free_reactants_at_298_K_kJ_mol": {"ωB97M-V": -119.3, "PW6B95-D3(BJ)": -123.5, "PBE0-D3(BJ)": -120.4, "r²SCAN-D4": -130.0, "range": "10.7 kJ/mol, 9% of their mean size", "signs": "agree"}, "entropy_at_298_K_J_mol_K": -125.9, "parting": ["C–H 1.09 Å, order 0.95"], "forming": ["N–H 3.22 Å, order 0.00"], "other_bonds_between_the_two": ["Ga–N 1.84 Å, order 1.12"], "charge_on_the_first_reactants_atoms_e": 0.22, "spin_on_them": 0.95}]}], "rates": {"°C": [100, 200, 300, 400], "log10_rate_constant_cm3_per_molecule_and_s": {"ωB97M-V": [-12.4, -12.5, -12.6, -12.6], "PW6B95-D3(BJ)": [-11.7, -12.0, -12.1, -12.2], "PBE0-D3(BJ)": [-10.4, -10.9, -11.3, -11.4], "r²SCAN-D4": [-9.4, -9.9, -10.4, -10.7], "range": [3.0, 2.6, 2.2, 1.9]}, "ωB97M-V_log10_chance_per_collision": [-3.1, -3.3, -3.4, -3.4], "ωB97M-V_limited_at_300_°C_by": "a saddle", "ωB97M-V_tunnelling_factor_at_the_highest_saddle": [1.0, 1.0, 1.0, 1.0]}, "doubts": ["Some of these results are doubtful; see the notes after them."], "notes_on_the_results": {"doubts": ["Its highest saddle lies below the free reactants in electronic energy, where transition-state theory overstates the rate. No barrier was sought on the way into the complex before it."]}, "run_times": ["search over shapes, conformers and spins, with the learned potential OrbMol-v2, 4 runs (3 to 22 atoms): 9 to 76 s each on 4 vCPUs (AMD EPYC, Intel Xeon).", "ωB97X-D3(BJ) relaxations and vibrations, and single points in four functionals, in PySCF, 2 runs (21 to 22 atoms): 920 to 1,162 s each on 8 vCPUs (AMD EPYC).", "ωB97X-D3(BJ) relaxations and vibrations, and single points in four functionals, in PySCF, 2 runs (3 to 4 atoms): 12 to 16 s each on 4 vCPUs (AMD EPYC).", "search for a reaction's path, with the learned potential OrbMol-v2, 2 runs (25 atoms): 435 to 712 s each on 16 vCPUs (AMD EPYC, Intel Xeon).", "ωB97X-D3(BJ) saddle search and vibrations, and single points in four functionals, in PySCF (25 atoms): 3,062 s on 8 vCPUs (AMD EPYC).", "ωB97X-D3(BJ) relaxation of a complex, its vibrations, and single points in four functionals, in PySCF, 2 runs (25 atoms): 2,910 to 3,225 s each on 8 vCPUs (AMD EPYC)."]}